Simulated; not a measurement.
{"material": "Fm-3m Al(100) on R-3m Ca₂AsI(10-14)", "family": "metals on semiconductors and insulators", "design": {"substrate": "Ca2AsI", "film": "Al", "fit": 1}, "method": "One abrupt interface between two stoichiometric slabs in vacuum, at 0 K, with the film strained to the substrate. Indices are on the axes of each space group's standard setting. Each crystal was relaxed beforehand in r²SCAN+rVV10 in VASP. The learned potential PET-MAD ranked its faces and endings, and with D3 chose the arrangement, and but for magnetic metals and some other magnets set the film's thinning and inner displacements and each slab's far face, which DFT holds as they are. r²SCAN+rVV10 in our DFT code (PAW, 480 eV, dipole correction) relaxed up to 6 Å on each side of the interface, and the same atoms of each slab alone, for up to three pairs of endings. The values are those of the pair with the highest work of separation less the cost of its two cuts, which is the potential's less what the bare slabs gain in DFT. Band edges are those of the unstrained bulk crystals in HSE06, plus any spin–orbit shift from r²SCAN in VASP, lined up by the atoms' potentials in each slab's middle, and followed to the interface along any field there.", "check_against_measurements": {"summary": "The barriers were compared with published measurements on 249 pairs, whatever face was measured and with a pair's two barriers related by its measured gap, and were 0.45 eV off for electrons and 0.53 for holes (root mean square), with the largest misses on wide gaps. Their differences between two substrates under one metal beat predicting none, though for electrons only narrowly without the gaps of over 5 eV, but those between two metals on one substrate didn't: they were 0.44 eV off against 0.38, though 70% of those measured at 0.2 eV or more had the right sign. The works were compared with those of 62 pairs, mostly from liquid drops on ceramics or glass and then raised by 28% (the median by which the solid metals' calculated surface energies exceed their liquids' measured surface tensions), and were 0.76 J/m² too high on average, most of all on nitrides, SiC and diamond, and their differences were worse than predicting none (1.04 against 0.54 J/m²). The dipole is unchecked. Where two metals' barriers were calculated to differ by 0.65 eV or more, the measured difference was typically a third of that, so a ranking of metals is the calculation's, and may not hold in real contacts. The 25 electron barriers that were calculated at 0.6 eV or less, with 1.5 eV or more for holes, were 0.5 eV too low on average. About a fifth of the library was added after this comparison: most of its magnets, ordered alloys and semimetals, every crystal of over 24 atoms, and those with Pr, Nd or a noble gas. Eleven electron barriers with those metals, seven of them Cr's, were then 0.77 eV off, or 0.43 without Cr on BN, which was 2.2 eV too low. Three more were stopped unfinished.", "properties": {"electron barrier": {"bar": "missed, with an error in a change of substrate of 0.63 eV, against a bar of 0.40 and 1.31 for predicting no change", "least_change_taken_as_resolved": "0.65 eV"}, "hole barrier": {"bar": "missed, with an error in a change of substrate of 0.80 eV, against a bar of 0.40 and 1.71 for predicting no change", "least_change_taken_as_resolved": "0.8 eV"}}, "failed": {"a barrier's change between two metals on one substrate": "an error of 0.44 eV, against a bar of 0.40 and 0.38 for predicting no change", "work of separation": "an error in a change of 1.04 J/m², against a bar of 0.45 and 0.54 for predicting no change"}}, "warnings": ["Nothing tests how far the two crystals would react in time, or whether this interface could be grown. Other faces, endings or oxygen contents can give very different values."], "caution": "Some of these results are doubtful; see the notes after them.", "substrate": {"formula": "Ca2AsI", "space_group": "R-3m", "lattice_lengths_A": [4.372, 4.372, 22.211], "face": "(10-14)", "cells_in_the_ending": 1, "outer_planes_before_relaxing": "CaAsI, Ca at 0.5 Å", "on_the_relaxed_bare_face": "each element's outermost atom lies at a depth of 0.0 Å for I, 0.0 Å for Ca and 0.1 Å for As", "hse06_gap_eV": 2.1, "r2scan_rvv10_gap_without_spin_orbit_coupling_eV": 1.8, "spin_orbit_coupling_included": true, "bare_ionisation_energy_eV": 4.27, "bare_electron_affinity_eV": 2.16}, "film": {"formula": "Al", "space_group": "Fm-3m", "lattice_lengths_A": [3.978, 3.978, 3.978], "face": "(100)", "cells_in_the_ending": 1, "outer_planes_before_relaxing": "Al, Al at 2.0 Å", "note": "The lattice lengths are the unstrained crystal's, and the bare levels the strained film's.", "bare_work_function_eV": 4.35}, "fit": "10 cells of Al(100) on 2 of Ca₂AsI(10-14), with [021] along [1-210], in 78.4 Å² and 108 atoms; the film is strained by +0.8% and −1.7% in the plane and +0.7% along its normal", "values": {"electron_barrier_eV": 0.79, "hole_barrier_eV": 1.31, "work_of_separation_J_per_m2": 0.71, "shortest_distance_across_A": 2.77, "interface_dipole_eV": 1.4}, "standard_errors": {}, "definitions": {"electron_barrier_eV": "The substrate's conduction edge less the Fermi level.", "hole_barrier_eV": "The Fermi level less the substrate's valence edge.", "work_of_separation_J_per_m2": "The energy to part the interface into two relaxed slabs, with the film still strained.", "shortest_distance_across_A": "The shortest distance between an atom of the substrate and one of the film.", "interface_dipole_eV": "How far joining raises the film's levels against the substrate's, from where a common vacuum level puts them."}, "search": ["the learned potential PET-MAD, with D3's dispersion, relaxed 32 placings, and has a work of separation of 0.80 J/m² for this one", "Ca₂AsI ends, before relaxing and in one cell of its face, in CaAsI, Ca at 0.5 Å"], "other_endings": [], "bonding": "shortest distance across 2.77 Å (Al–As, the film's atom first); contacts within 1.17 times their covalent radii and 0.7 Å of both atoms' shortest: Al–As 2.6 per nm² at 2.77–2.80 Å, Al–Ca 10.2 per nm² at 3.01–3.42 Å", "structure": {"cell_A": [[8.744, 0.0, 0.0], [0.0, 8.961, 0.0], [0.0, 0.0, 43.2]], "symbols": "Ca As I Ca Ca As I Ca Ca As I Ca Ca As I Ca Ca As I Ca Ca As I Ca Ca As I Ca Ca As I Ca Ca As I Ca Ca As I Ca Ca As I Ca Ca As I Ca Al Al Al Al Al Al Al Al Al Al Al Al Al Al Al Al Al Al Al Al Al Al Al Al Al Al Al Al Al Al Al Al Al Al Al Al Al Al Al Al Al Al Al Al Al Al Al Al Al Al Al Al Al Al Al Al Al Al Al Al", "substrate_atoms": 48, "positions_from_the_learned_potential_A": [[8.74, 5.43, 7.29], [2.18, 7.23, 7.32], [2.19, 2.83, 7.26], [4.37, 0.18, 7.57], [2.18, 7.48, 10.23], [4.37, 0.43, 10.45], [4.37, 4.91, 10.5], [2.19, 2.34, 10.65], [0.0, 0.66, 13.34], [2.19, 2.56, 13.57], [2.19, 7.04, 13.57], [4.37, 4.47, 13.8], [2.19, 2.79, 16.47], [4.37, 4.69, 16.7], [4.37, 0.21, 16.7], [2.19, 6.6, 16.93], [0.0, 4.93, 19.54], [2.19, 6.83, 19.91], [2.19, 2.21, 19.75], [4.37, 8.69, 20.15], [2.21, 6.77, 22.91], [8.74, 8.87, 23.23], [4.36, 4.29, 22.56], [2.19, 1.85, 23.03], [4.37, 5.43, 7.29], [6.55, 7.23, 7.32], [6.56, 2.83, 7.26], [8.74, 0.18, 7.57], [6.55, 7.48, 10.23], [8.74, 0.43, 10.45], [8.74, 4.91, 10.5], [6.56, 2.34, 10.65], [4.37, 0.66, 13.34], [6.56, 2.56, 13.57], [6.56, 7.04, 13.57], [8.74, 4.47, 13.8], [6.56, 2.79, 16.47], [8.74, 4.69, 16.7], [8.74, 0.21, 16.7], [6.56, 6.6, 16.93], [4.37, 4.93, 19.54], [6.56, 6.84, 19.87], [6.55, 2.21, 19.78], [0.0, 8.69, 20.15], [6.56, 6.85, 22.82], [4.38, 8.84, 23.28], [8.74, 4.28, 22.54], [6.52, 1.96, 23.16], [1.35, 0.29, 35.94], [2.22, 2.08, 33.91], [1.35, 0.29, 31.89], [2.24, 2.07, 29.86], [1.32, 0.27, 27.76], [2.19, 2.19, 26.03], [2.22, 6.56, 35.94], [3.09, 8.35, 33.91], [2.22, 6.56, 31.89], [3.09, 8.36, 29.85], [2.2, 6.59, 27.86], [3.07, 8.4, 25.66], [3.1, 3.87, 35.94], [3.97, 5.67, 33.91], [3.1, 3.87, 31.89], [3.97, 5.69, 29.87], [3.1, 3.91, 27.9], [3.94, 5.7, 25.88], [7.47, 8.35, 35.94], [8.34, 1.19, 33.91], [7.47, 8.36, 31.89], [8.36, 1.17, 29.85], [7.48, 8.35, 27.75], [8.37, 1.15, 25.62], [8.34, 5.66, 35.94], [0.47, 7.46, 33.91], [8.34, 5.67, 31.89], [0.45, 7.47, 29.84], [8.35, 5.66, 27.87], [0.46, 7.46, 25.61], [0.47, 2.98, 35.94], [1.35, 4.77, 33.91], [0.48, 2.98, 31.89], [1.35, 4.77, 29.88], [0.46, 3.0, 27.91], [1.35, 4.87, 25.84], [4.84, 7.46, 35.94], [5.72, 0.29, 33.91], [4.85, 7.46, 31.89], [5.73, 0.27, 29.85], [4.83, 7.48, 27.8], [5.71, 0.24, 25.71], [5.72, 4.77, 35.94], [6.59, 6.56, 33.91], [5.72, 4.77, 31.89], [6.58, 6.58, 29.86], [5.72, 4.75, 27.89], [6.61, 6.44, 25.94], [6.59, 2.08, 35.94], [7.47, 3.87, 33.91], [6.6, 2.08, 31.89], [7.46, 3.88, 29.88], [6.61, 2.05, 27.89], [7.48, 3.75, 25.87], [3.97, 1.18, 35.94], [4.84, 2.98, 33.91], [3.97, 1.19, 31.89], [4.84, 2.96, 29.87], [3.98, 1.15, 27.82], [4.87, 2.95, 25.92]], "relaxed_positions_A": [[8.74, 5.43, 7.29], [2.18, 7.23, 7.32], [2.19, 2.83, 7.26], [4.37, 0.18, 7.57], [2.18, 7.48, 10.23], [4.37, 0.43, 10.45], [4.37, 4.91, 10.5], [2.19, 2.34, 10.65], [0.0, 0.66, 13.34], [2.19, 2.56, 13.57], [2.19, 7.04, 13.57], [4.37, 4.47, 13.8], [2.19, 2.79, 16.47], [4.37, 4.69, 16.7], [4.37, 0.21, 16.7], [2.19, 6.6, 16.93], [-0.0, 4.93, 19.54], [2.18, 6.83, 19.88], [2.19, 2.22, 19.76], [4.37, 8.69, 20.17], [2.2, 6.8, 22.89], [8.74, 8.88, 23.2], [4.36, 4.31, 22.57], [2.19, 1.87, 23.05], [4.37, 5.43, 7.29], [6.55, 7.23, 7.32], [6.56, 2.83, 7.26], [8.74, 0.18, 7.57], [6.55, 7.48, 10.23], [8.74, 0.43, 10.45], [8.74, 4.91, 10.5], [6.56, 2.34, 10.65], [4.37, 0.66, 13.34], [6.56, 2.56, 13.57], [6.56, 7.04, 13.57], [8.74, 4.47, 13.8], [6.56, 2.79, 16.47], [8.74, 4.69, 16.7], [8.74, 0.21, 16.7], [6.56, 6.6, 16.93], [4.37, 4.93, 19.54], [6.56, 6.84, 19.86], [6.55, 2.22, 19.78], [-0.0, 8.7, 20.16], [6.56, 6.86, 22.82], [4.37, 8.86, 23.24], [8.74, 4.3, 22.55], [6.52, 1.96, 23.18], [1.34, 0.28, 35.91], [2.22, 2.07, 33.87], [1.35, 0.28, 31.85], [2.23, 2.07, 29.87], [1.33, 0.26, 27.75], [2.2, 2.16, 26.04], [2.22, 6.55, 35.91], [3.09, 8.35, 33.87], [2.22, 6.55, 31.85], [3.08, 8.36, 29.84], [2.21, 6.59, 27.85], [3.09, 8.38, 25.68], [3.09, 3.86, 35.91], [3.97, 5.66, 33.87], [3.09, 3.87, 31.85], [3.97, 5.68, 29.88], [3.09, 3.89, 27.91], [3.96, 5.68, 25.92], [7.46, 8.34, 35.91], [8.34, 1.18, 33.87], [7.47, 8.35, 31.85], [8.36, 1.17, 29.85], [7.48, 8.35, 27.73], [8.37, 1.17, 25.65], [8.34, 5.66, 35.91], [0.47, 7.45, 33.87], [8.34, 5.66, 31.85], [0.46, 7.45, 29.85], [8.35, 5.67, 27.87], [0.47, 7.44, 25.65], [0.47, 2.97, 35.91], [1.34, 4.76, 33.87], [0.47, 2.97, 31.85], [1.35, 4.77, 29.89], [0.45, 2.96, 27.89], [1.36, 4.82, 25.9], [4.84, 7.45, 35.91], [5.71, 0.28, 33.87], [4.84, 7.45, 31.85], [5.73, 0.26, 29.84], [4.84, 7.47, 27.79], [5.71, 0.26, 25.73], [5.71, 4.76, 35.91], [6.59, 6.55, 33.87], [5.72, 4.76, 31.85], [6.58, 6.56, 29.87], [5.73, 4.75, 27.9], [6.61, 6.46, 25.96], [6.59, 2.07, 35.91], [7.46, 3.87, 33.87], [6.59, 2.07, 31.85], [7.46, 3.87, 29.89], [6.6, 2.04, 27.86], [7.46, 3.79, 25.92], [3.97, 1.18, 35.91], [4.84, 2.97, 33.87], [3.97, 1.18, 31.85], [4.85, 2.95, 29.88], [3.98, 1.14, 27.81], [4.85, 2.96, 25.95]], "largest_force_eV_per_A": 0.014}, "notes_on_the_results": {"known_limit": "Against measurements of liquid metals on crystals with a gap, this method's works of separation did worse than predicting no change. They are those of ideal, clean faces, and can be many times the measured ones, above all on diamond, SiC and nitrides. Our DFT code often warns that a k-mesh, which is shifted off Γ, lacks the crystal's symmetry. For 107 bulk crystals with that warning, the HSE06 gaps were within 0.1 eV of VASP's. Its effect on the slabs is untested. "}, "run_times": ["structure search with the learned potential PET-MAD and D3 (108 atoms): 111 s on 16 vCPUs (Intel Xeon).", "r²SCAN+rVV10 potentials and edges of a bulk crystal in our DFT code (4 atoms): 8 s on 16 vCPUs (AMD EPYC).", "HSE06 band edges of a bulk crystal in our DFT code (4 atoms): 9 s on 16 vCPUs (AMD EPYC).", "r²SCAN+rVV10 relaxation of a slab in our DFT code, 3 runs (48 to 108 atoms): 23 to 97 s each on 16 vCPUs (AMD EPYC).", "r²SCAN+rVV10 single point of a slab in our DFT code, 3 runs (48 to 108 atoms): 22 to 138 s each on 16 vCPUs (AMD EPYC, Intel Xeon)."]}